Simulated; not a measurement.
{"formula": "Tl5AtBr8", "space_group": "I-4", "property": "Bader charges", "method": {"name": "r²SCAN+rVV10, with Bader's analysis of the density", "program": "our DFT code", "known_error": "In our tests on over 100 crystals, our DFT code's and VASP's mean charges of an element differed by 0.01 e in the median, and by about 0.3 e at most, in perchlorates, where our DFT code's match a calculation with all the electrons."}, "notes": ["Sites are numbered by element in the order of the structure's list, and are given only where an element's atoms differ by 0.05 e or more.", "A Bader charge is not an oxidation state: in a salt it's usually smaller, and in an alloy it also counts how the atoms share the space.", "Our own script averages the atoms' charges, and gives any maximum of the density on a bond between two like atoms of a non-metal or metalloid to those atoms.", "The values leave out spin–orbit coupling.", "The remaining notes are on the crystal's structure and ground state.", "Nearly all the compounds of At from which the hull is built are copies of like elements' compounds, so a missing competing phase is likelier than usual.", "Spin–orbit coupling, left out unless a result names it, is strong in At. In our r²SCAN tests it raised four astatides' formation energies by 0.2 eV per At atom, lowered KAtF₄'s by as much, and narrowed the astatides' gaps by up to 0.9 eV.", "The ground state's two gaps alone don't show whether spin–orbit coupling has inverted the bands.", "Without spin–orbit coupling, the gap in r²SCAN+rVV10 of a halide of Tl or Pb is typically about 10% too narrow.", "With spin–orbit coupling a gap in r²SCAN+rVV10 is usually too narrow, unless the bands are inverted, so it needn't be nearer the real one than the gap without."], "values": {"mean_charges_e": {"Tl": 0.67, "At": 1.05, "Br": -0.55}, "charges_of_unlike_sites_e": {"Br1": -0.46, "Br2": -0.65}, "mean_basin_volumes_Å3": {"Tl": 32.0, "At": 31.1, "Br": 35.3}}, "structure": {"cell": {"a": 9.529, "c": 10.461}, "sites": [["Tl", "2a", 0, 0, 0], ["Tl", "8g", 0.112, 0.2676, 0.6033], ["At", "2c", 0, 0.5, 0.25], ["Br", "8g", 0.0559, 0.2159, 0.2615], ["Br", "8g", 0.0814, 0.3109, 0.9043]], "relaxed_in": "r²SCAN+rVV10", "starting_structure": "a guess, made by putting other elements into another crystal's structure, with its cell estimated from like compounds, by learned potentials and a fit to DFT's volumes"}, "ground_state": {"method": "r²SCAN+rVV10", "program": "our DFT code", "energy_above_hull_meV_per_atom": 25, "magnetic_order": "none"}, "run_times": {"this_property": ["Our DFT code, r²SCAN+rVV10 single point with Bader charges (14 atoms, 96 k-points): 23 s on 16 vCPUs (Intel Xeon)."]}}